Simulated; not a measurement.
{"material": "F-43m GaAs(110) on P4/nmm CaHCl(001)", "family": "junctions of semiconductors and insulators", "design": {"substrate": "CaHCl", "film": "GaAs", "fit": 1}, "method": "One abrupt interface between two stoichiometric slabs in vacuum, at 0 K, with the film strained to the substrate. Indices are on the axes of each space group's standard setting. Each crystal was relaxed beforehand in r²SCAN+rVV10 in VASP. The learned potential PET-MAD ranked its faces and endings, and with D3 chose the arrangement, and but for magnetic metals and some other magnets set the film's thinning and inner displacements and each slab's far face, which DFT holds as they are. r²SCAN+rVV10 in our DFT code (PAW, 480 eV, dipole correction) relaxed up to 6 Å on each side of the interface, and the same atoms of each slab alone, for up to three pairs of endings. The values are those of the pair with the highest work of separation less the cost of its two cuts, which is the potential's less what the bare slabs gain in DFT. Band edges are those of the unstrained bulk crystals in HSE06, plus any spin–orbit shift from r²SCAN in VASP, lined up by the atoms' potentials in each slab's middle, and followed to the interface along any field there.", "check_against_measurements": {"summary": "The valence offsets were compared with published measurements on 103 pairs, whatever face was measured, and the conduction offsets on 40, many of them derived from measured gaps. They were 0.91 and 0.93 eV off (root mean square). Half of the valence offsets were within 0.38 eV, but 19 missed by over 1 eV, and the worst by 3.9 eV. Sorted afterwards, those with a face that is said to be made neutral by a partly filled plane, or with a warning of a field, did no better than predicting no change, and those with a gap of over 6 eV were about 1.2 eV off. The work and the dipole are unchecked. About a fifth of the library was added after this comparison: most of its magnets, ordered alloys and semimetals, every crystal of over 24 atoms, and those with Pr, Nd or a noble gas.", "properties": {"valence offset": {"bar": "missed, with a mean error in a change of 0.92 eV, against a bar of 0.35 and 1.76 for predicting no change", "least_change_taken_as_resolved": "0.95 eV"}, "conduction offset": {"bar": "missed, with a mean error in a change of 0.70 eV, against a bar of 0.35 and 1.42 for predicting no change", "least_change_taken_as_resolved": "0.95 eV"}}}, "known_limit": "Our DFT code often warns that a k-mesh, which is shifted off Γ, lacks the crystal's symmetry. For 107 bulk crystals with that warning, the HSE06 gaps were within 0.1 eV of VASP's. Its effect on the slabs is untested.", "warnings": ["Nothing tests how far the two crystals would react in time, or whether this interface could be grown. Other faces, endings or oxygen contents can give very different values."], "substrate": {"formula": "CaHCl", "space_group": "P4/nmm", "lattice_lengths_A": [3.808, 3.808, 6.808], "face": "(001)", "cells_in_the_ending": 1, "outer_planes_before_relaxing": "Cl, Ca at 1.1 Å, H₂ at 2.4 Å", "on_the_relaxed_bare_face": "each element's outermost atom lies at a depth of 0.0 Å for Cl, 1.1 Å for Ca and 2.5 Å for H", "hse06_gap_eV": 4.92, "r2scan_rvv10_gap_without_spin_orbit_coupling_eV": 4.17, "spin_orbit_coupling_included": false, "bare_ionisation_energy_eV": 7.11, "bare_electron_affinity_eV": 2.19}, "film": {"formula": "GaAs", "space_group": "F-43m", "lattice_lengths_A": [5.65, 5.65, 5.65], "face": "(110)", "cells_in_the_ending": 1, "outer_planes_before_relaxing": "GaAs, GaAs at 2.0 Å", "on_the_relaxed_bare_face": "each element's outermost atom lies at a depth of 0.0 Å for As and 0.7 Å for Ga", "note": "The lattice lengths are the unstrained crystal's, and the bare levels the strained film's.", "hse06_gap_eV": 1.31, "r2scan_rvv10_gap_without_spin_orbit_coupling_eV": 1.02, "spin_orbit_coupling_included": true, "bare_ionisation_energy_eV": 5.11, "bare_electron_affinity_eV": 3.81}, "fit": "2 cells of GaAs(110) on 3 of CaHCl(001), with [1-10] along [100], in 43.5 Å² and 102 atoms; the film is strained by +1.1% and −4.7% in the plane and +0.5% along its normal", "values": {"valence_offset_eV": 1.9, "conduction_offset_eV": -1.72, "work_of_separation_J_per_m2": 0.25, "shortest_distance_across_A": 3.22, "interface_dipole_eV": -0.1, "alignment": "straddling (type I), with the lower conduction edge in GaAs and the higher valence edge in GaAs"}, "standard_errors": {}, "definitions": {"valence_offset_eV": "The film's valence edge less the substrate's.", "conduction_offset_eV": "The film's conduction edge less the substrate's.", "work_of_separation_J_per_m2": "The energy to part the interface into two relaxed slabs, with the film still strained.", "shortest_distance_across_A": "The shortest distance between an atom of the substrate and one of the film.", "interface_dipole_eV": "How far joining raises the film's levels against the substrate's, from where a common vacuum level puts them."}, "search": ["the learned potential PET-MAD, with D3's dispersion, relaxed 32 placings, and has a work of separation of 0.25 J/m² for this one", "CaHCl ends, before relaxing and in one cell of its face, in Cl, Ca at 1.1 Å, H₂ at 2.4 Å", "GaAs ends, before relaxing and in one cell of its face, in GaAs, GaAs at 2.0 Å"], "other_endings": [], "bonding": "shortest distance across 3.22 Å (Ga–Cl, the film's atom first); contacts within 1.17 times their covalent radii and 0.7 Å of both atoms' shortest: none", "structure": {"cell_A": [[3.808, 0.0, 0.0], [0.0, 11.423, 0.0], [0.0, 0.0, 57.6]], "symbols": "Cl Ca H H Ca Cl Cl Ca H H Ca Cl Cl Ca H H Ca Cl Cl Ca H H Ca Cl Cl Ca H H Ca Cl Cl Ca H H Ca Cl Cl Ca H H Ca Cl Cl Ca H H Ca Cl Cl Ca H H Ca Cl Ga As Ga As Ga As Ga As Ga As Ga As Ga As Ga As Ga As Ga As Ga As Ga As Ga As Ga As Ga As Ga As Ga As Ga As Ga As Ga As Ga As Ga As Ga As Ga As", "substrate_atoms": 54, "positions_from_the_learned_potential_A": [[1.91, 0.01, 6.97], [0.0, 1.91, 8.12], [3.81, 0.0, 9.42], [1.9, 1.91, 9.42], [1.9, 0.0, 10.74], [0.0, 1.9, 11.8], [1.9, 0.0, 13.84], [0.0, 1.9, 14.9], [0.0, 0.0, 16.22], [1.9, 1.9, 16.22], [1.9, 0.0, 17.54], [0.0, 1.9, 18.6], [1.9, 0.0, 20.65], [0.0, 1.87, 21.72], [0.0, 11.41, 23.12], [1.9, 1.86, 23.01], [1.91, 0.03, 24.51], [0.0, 2.04, 25.4], [1.91, 3.81, 6.97], [0.0, 5.71, 8.12], [3.81, 3.81, 9.42], [1.9, 5.71, 9.42], [1.9, 3.81, 10.74], [0.0, 5.71, 11.8], [1.9, 3.81, 13.84], [0.0, 5.71, 14.9], [0.0, 3.81, 16.22], [1.9, 5.71, 16.22], [1.9, 3.81, 17.54], [0.0, 5.71, 18.6], [1.9, 3.81, 20.65], [0.0, 5.73, 21.7], [0.0, 3.78, 22.92], [1.9, 5.73, 22.95], [1.91, 3.8, 24.2], [0.0, 5.64, 25.21], [1.91, 7.62, 6.97], [0.0, 9.52, 8.12], [3.81, 7.62, 9.42], [1.9, 9.52, 9.42], [1.9, 7.62, 10.74], [0.0, 9.52, 11.8], [1.9, 7.62, 13.84], [0.0, 9.52, 14.9], [0.0, 7.62, 16.22], [1.9, 9.52, 16.22], [1.9, 7.62, 17.54], [0.0, 9.52, 18.6], [1.9, 7.62, 20.65], [0.0, 9.54, 21.77], [0.0, 7.64, 23.02], [1.9, 9.54, 23.1], [1.91, 7.59, 24.35], [0.0, 9.43, 25.55], [1.91, 7.64, 49.93], [0.01, 8.88, 50.63], [0.01, 10.07, 48.47], [1.92, 5.83, 48.34], [1.91, 7.24, 46.34], [0.01, 8.72, 46.38], [0.01, 10.08, 44.36], [1.91, 5.84, 44.36], [1.91, 7.23, 42.35], [0.01, 8.7, 42.35], [0.01, 10.08, 40.34], [1.91, 5.84, 40.34], [1.91, 7.23, 38.33], [0.01, 8.7, 38.33], [0.01, 10.08, 36.32], [1.91, 5.84, 36.32], [1.91, 7.23, 34.32], [0.01, 8.7, 34.32], [0.01, 10.11, 32.34], [1.91, 5.84, 32.31], [1.92, 7.21, 30.28], [0.01, 8.67, 30.36], [0.01, 10.41, 28.72], [1.91, 6.07, 28.1], [1.91, 1.93, 49.93], [0.01, 3.17, 50.63], [0.01, 4.35, 48.47], [1.92, 0.12, 48.34], [1.91, 1.53, 46.34], [0.01, 3.01, 46.38], [0.01, 4.37, 44.36], [1.91, 0.13, 44.36], [1.91, 1.52, 42.35], [0.01, 2.98, 42.35], [0.01, 4.37, 40.34], [1.91, 0.13, 40.34], [1.91, 1.52, 38.33], [0.01, 2.98, 38.33], [0.01, 4.37, 36.32], [1.91, 0.13, 36.32], [1.91, 1.52, 34.32], [0.01, 2.98, 34.32], [0.01, 4.37, 32.33], [1.91, 0.17, 32.27], [1.91, 1.5, 30.18], [0.01, 2.98, 30.3], [0.0, 4.81, 28.75], [1.91, 0.23, 28.05]], "relaxed_positions_A": [[1.91, 0.01, 6.97], [0.0, 1.91, 8.12], [3.81, 0.0, 9.42], [1.9, 1.91, 9.42], [1.9, 0.0, 10.74], [0.0, 1.9, 11.8], [1.9, 0.0, 13.84], [0.0, 1.9, 14.9], [0.0, 0.0, 16.22], [1.9, 1.9, 16.22], [1.9, 0.0, 17.54], [0.0, 1.9, 18.6], [1.9, 0.0, 20.65], [0.0, 1.88, 21.7], [0.0, 11.41, 23.1], [1.9, 1.86, 23.01], [1.91, 0.03, 24.45], [0.0, 2.03, 25.43], [1.91, 3.81, 6.97], [0.0, 5.71, 8.12], [3.81, 3.81, 9.42], [1.9, 5.71, 9.42], [1.9, 3.81, 10.74], [0.0, 5.71, 11.8], [1.9, 3.81, 13.84], [0.0, 5.71, 14.9], [0.0, 3.81, 16.22], [1.9, 5.71, 16.22], [1.9, 3.81, 17.54], [0.0, 5.71, 18.6], [1.9, 3.81, 20.65], [0.0, 5.72, 21.69], [0.0, 3.79, 22.93], [1.9, 5.73, 22.96], [1.91, 3.8, 24.2], [0.0, 5.65, 25.26], [1.91, 7.62, 6.97], [0.0, 9.52, 8.12], [3.81, 7.62, 9.42], [1.9, 9.52, 9.42], [1.9, 7.62, 10.74], [0.0, 9.52, 11.8], [1.9, 7.62, 13.84], [0.0, 9.52, 14.9], [0.0, 7.62, 16.22], [1.9, 9.52, 16.22], [1.9, 7.62, 17.54], [0.0, 9.52, 18.6], [1.9, 7.62, 20.65], [0.0, 9.53, 21.74], [0.0, 7.65, 23.03], [1.9, 9.54, 23.09], [1.91, 7.6, 24.34], [0.0, 9.45, 25.6], [1.91, 7.64, 49.94], [0.01, 8.88, 50.64], [0.01, 10.06, 48.47], [1.92, 5.83, 48.35], [1.91, 7.24, 46.35], [0.01, 8.72, 46.39], [0.01, 10.08, 44.36], [1.91, 5.84, 44.36], [1.91, 7.23, 42.36], [0.01, 8.69, 42.36], [0.01, 10.08, 40.35], [1.91, 5.84, 40.35], [1.91, 7.23, 38.34], [0.01, 8.69, 38.34], [0.01, 10.08, 36.33], [1.91, 5.84, 36.33], [1.91, 7.23, 34.32], [0.01, 8.69, 34.32], [0.01, 10.11, 32.34], [1.91, 5.84, 32.32], [1.91, 7.2, 30.29], [0.0, 8.68, 30.36], [0.0, 10.39, 28.68], [1.91, 6.08, 28.11], [1.91, 1.93, 49.94], [0.01, 3.17, 50.64], [0.01, 4.35, 48.47], [1.92, 0.12, 48.35], [1.91, 1.53, 46.35], [0.01, 3.01, 46.39], [0.01, 4.37, 44.36], [1.91, 0.13, 44.36], [1.91, 1.51, 42.36], [0.01, 2.98, 42.36], [0.01, 4.37, 40.35], [1.91, 0.13, 40.35], [1.91, 1.51, 38.34], [0.01, 2.98, 38.34], [0.01, 4.37, 36.33], [1.91, 0.13, 36.33], [1.91, 1.51, 34.32], [0.01, 2.98, 34.32], [0.01, 4.36, 32.33], [1.91, 0.17, 32.28], [1.91, 1.49, 30.18], [0.0, 2.97, 30.3], [0.0, 4.82, 28.76], [1.91, 0.24, 28.05]], "largest_force_eV_per_A": 0.06}, "run_times": ["structure search with the learned potential PET-MAD and D3 (102 atoms): 143 s on 16 vCPUs (AMD EPYC).", "r²SCAN+rVV10 potentials and edges of a bulk crystal in our DFT code, 2 runs (2 to 6 atoms): 4 to 9 s each on 16 vCPUs (AMD EPYC, Intel Xeon).", "HSE06 band edges of a bulk crystal in our DFT code, 2 runs (2 to 6 atoms): 6 to 11 s each on 16 vCPUs (AMD EPYC, Intel Xeon).", "r²SCAN+rVV10 relaxation of a slab in our DFT code, 3 runs (48 to 102 atoms): 41 to 215 s each on 16 vCPUs (AMD EPYC, Intel Xeon).", "r²SCAN+rVV10 single point of a slab in our DFT code, 3 runs (48 to 102 atoms): 40 to 112 s each on 16 vCPUs (AMD EPYC)."]}